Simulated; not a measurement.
{"subject": "Diffusion of Si along the Σ11 (113)[1-10] symmetric tilt boundary of Mo (bcc)", "series": ["Solutes and the host's own atoms diffusing along the Σ11 (113)[1-10] symmetric tilt boundary of Mo (bcc), in which the moving element changes", "Diffusion of Si along grain boundaries of Mo (bcc), in which the boundary changes", "Diffusion of Si along the Σ11 (113)[1-10] symmetric tilt boundary of metals, in which the host changes"], "method": "Plane-wave PAW r²SCAN, at a cutoff of 450 eV, with no spin–orbit coupling, zero-point energy, tunnelling or entropy. The periodic cell has 168 sites and one defect, 10.0 Å from its images. Its size is fixed, as are the atoms at its second boundary, 13.6 Å away. The perfect crystal's cell has 128 sites, and meshes that are about as dense. A learned potential proposed the defect's forms and the hops between them, some of several atoms at once, within about 4.5 Å of the boundary. An optimiser of ours then relaxed on r²SCAN's forces the forms that might be lowest, and the forms and saddles of the lowest routes, aiming at 0.03 eV/Å, on 4 k-points and with a Gaussian smearing of 0.25 eV. Those runs had no spin. It passed by those of the host's hops that the potential, corrected by the case's DFT results, put about 0.3 eV or more under their route's top. Hops in which atoms pass from site to site in a ring round the cell were left out. Each relaxed hop was traced from end to end, in steps that move no atom by more than about 1 Å, so a short one may have no points but its ends and its top. No frequencies were calculated. Each energy is a single point on 22 k-points, with a search for lower electronic states, extrapolated from a smearing of 0.15 eV. There the program solves a few k-points and interpolates to the rest, and the search's trials take a coarser mesh. The other methods are such single points on r²SCAN's deciding structures, on 22 k-points, scaled to their own volume of Mo: PBEsol (300 eV, lengths × 0.9932) and RPBE (300 eV, lengths × 1.008). Lengths, charges and moments are r²SCAN's. A route is a chain of hops that carries Si on without end, at least partly along the named direction, and its migration barrier is its highest point over that defect's lowest form. A guest and its vacancy or extra atom travel together, within about half the cell's width, so routes on which they part are left out. Each activation energy counts from the lowest state in its own cell, so where the boundary binds the mover it can have a higher one than the crystal and still carry more. An activation energy adds the cost of forming that defect from the lowest state of Si in the same cell, with the host's atoms taken from or given to the perfect crystal.", "known_errors": "In random cases without a gap, a second search, twice as hard and on another potential, changed the easiest direction's value by 0.03 eV on average (2% of the mean value), and by over 0.1 eV in 4 of 32, and the other direction's by 0.02 eV on average (1% of the mean value), and by over 0.1 eV in 3 of 32. In tests, mostly of metals' grain boundaries, a new search in a cell of about twice the area changed the easiest direction's value by 0.15 eV on average (8% of the mean value), and by over 0.1 eV in 7 of 12, and the other direction's by 0.13 eV on average (6% of the mean value), and by over 0.1 eV in 3 of 11. One ordered boundary or interface at 0 K isn't a real one, which is more disordered and has many routes.", "lab_check": "This sort missed its lab check, of activation energies in metals. Differences between guests in one metal were off by 0.41 eV, or 148% of their measured size. Differences between metals' self-diffusion were off by 0.50 eV, or 54% of their measured size. Most guests' measurements are of the triple product, which includes segregation, and were compared with the route's top over the guest in the perfect crystal. The median of three of our higher-energy boundaries stood for a polycrystal. Each was taken in its easiest direction, though a real polycrystal needs the harder ones too.", "clean_boundary": {"method": "r²SCAN", "crystal": "bcc", "sigma": 11, "disorientation_deg": 50.48, "energy_J_m2": 2.032, "excess_volume_A": 0.28, "work_of_separation_J_m2": 4.6, "roomiest_hole_radius_A": 2.22, "roomiest_hole_radius_in_the_bulk_A": 1.76, "repeat_in_coincidence_cells": 1, "found_by": "A search of 5,109 trials on interatomic potentials, ranked by the learned PET-MAD, varied the grains' slide, the boundary's number of atoms and its repeat, at the crystal's composition. r²SCAN relaxed the lowest candidates, and this is the lowest of those that ended soundly, or the simplest that ties with it."}, "in_the_perfect_crystal": [{"defect": "Si on a site", "searched": {"PET-MAD": {"starts": 5, "forms": 1}, "r²SCAN": {"forms": 1}}, "forms": [{"form": "A", "Si": {"neighbours_A": {"Mo": [2.73, 2.74, 2.74, 2.74, 2.74, 2.74, 2.74, 2.74, 3.11, 3.11, 3.11, 3.11, 3.11, 3.11]}, "next_atom_beyond_those_A": 4.46, "Voronoi_volume_A3": 15.6, "from_the_nearest_Mo_site_A": 0.0, "Bader_charge_e": -0.56}, "over_the_lowest_form_eV": {"r²SCAN": 0.0}}], "lowest_form_over_the_lowest_state_of_Si_here_eV": {"r²SCAN": 0.0, "PBEsol": 0.0, "RPBE": 0.0}}, {"defect": "Si in place of Mo, with one Mo vacancy", "searched": {"PET-MAD": {"starts": 25, "forms": 6, "paths": 15}, "r²SCAN": {"forms": 2, "paths": 2}}, "forms": [{"form": "A", "Si": {"neighbours_A": {"Mo": [2.7, 2.7, 2.7, 2.76, 2.76, 2.76, 2.83, 3.02, 3.02, 3.02, 3.18, 3.18, 3.18]}, "next_atom_beyond_those_A": 4.35, "Voronoi_volume_A3": 17.2, "from_the_nearest_Mo_site_A": 0.11, "Bader_charge_e": -0.55}, "emptiest_Mo_site_before_it_was_emptied": {"neighbours_A": {"Mo": [2.73, 2.73, 2.73, 2.73, 2.73, 2.73, 2.73, 2.73, 3.15, 3.15, 3.15, 3.15, 3.15, 3.15]}, "next_atom_beyond_those_A": 4.46, "Voronoi_volume_A3": 15.6}, "nearest_atom_to_that_site_now_A": 2.62, "Si_to_that_A": 2.62, "over_the_lowest_form_eV": {"r²SCAN": 0.0}}, {"form": "B", "Si": {"neighbours_A": {"Mo": [2.72, 2.72, 2.72, 2.72, 2.74, 2.74, 2.74, 2.74, 3.1, 3.1, 3.1, 3.1, 3.13]}, "next_atom_beyond_those_A": 4.42, "Voronoi_volume_A3": 15.8, "from_the_nearest_Mo_site_A": 0.01, "Bader_charge_e": -0.62}, "emptiest_Mo_site_before_it_was_emptied": {"neighbours_A": {"Mo": [2.73, 2.73, 2.73, 2.73, 2.73, 2.73, 2.73, 2.73, 3.15, 3.15, 3.15, 3.15, 3.15, 3.15]}, "next_atom_beyond_those_A": 4.46, "Voronoi_volume_A3": 15.6}, "nearest_atom_to_that_site_now_A": 2.71, "Si_to_that_A": 3.14, "over_the_lowest_form_eV": {"r²SCAN": 0.19}}], "lowest_form_over_the_lowest_state_of_Si_here_eV": {"r²SCAN": 2.87, "PBEsol": 2.83, "RPBE": 2.6}, "main_hops": [{"hop": 1, "between_forms": ["A", "A"], "atoms_that_move_A": [["Si", 2.51]], "Si_at_the_top": {"neighbours_A": {"Mo": [2.61, 2.61, 2.61, 2.61, 2.61, 2.61]}, "next_atom_beyond_those_A": 3.41, "Voronoi_volume_A3": 18.9, "Bader_charge_e": -0.37}, "top_over_its_two_ends_eV": {"r²SCAN": [0.58, 0.58]}, "top_over_the_lowest_form_eV": {"r²SCAN": 0.58}}, {"hop": 2, "between_forms": ["A", "B"], "atoms_that_move_A": [["Mo", 2.66]], "Mo_at_the_top": {"neighbours_A": {"Mo": [2.62, 2.62, 2.69, 2.72, 2.72], "Si": [2.66]}, "next_atom_beyond_those_A": 3.2, "Voronoi_volume_A3": 19.2, "Bader_charge_e": 0.17}, "top_over_its_two_ends_eV": {"r²SCAN": [1.37, 1.17]}, "top_over_the_lowest_form_eV": {"r²SCAN": 1.37}}], "lowest_route_in_any_direction": {"hops_in_a_repeat": 5, "repeat_A": 2.74, "highest_hop": 2, "migration_barrier_eV": {"r²SCAN": 1.37, "PBEsol": 1.24, "RPBE": 1.19}}}, {"defect": "Si as an interstitial, or on a site beside an interstitial Mo atom", "not_calculated": "The learned potential put this defect's forms, and any routes that it found, over 1 eV above another's."}], "at_the_boundary": [{"defect": "Si on a site", "searched": {"PET-MAD": {"starts": 34, "forms": 18}, "r²SCAN": {"forms": 1}}, "forms": [{"form": "A", "Si": {"height_A": 0.17, "neighbours_A": {"Mo": [2.49, 2.52, 2.63, 2.63, 2.63, 2.63, 2.63, 2.84, 2.87, 2.92, 2.92]}, "next_atom_beyond_those_A": 4.18, "Voronoi_volume_A3": 14.0, "from_the_nearest_Mo_site_A": 0.17, "Bader_charge_e": -0.64}, "over_the_lowest_form_eV": {"r²SCAN": 0.0}}], "lowest_form_over_the_lowest_state_of_Si_here_eV": {"r²SCAN": 0.0, "PBEsol": 0.0, "RPBE": 0.0}}, {"defect": "Si in place of Mo, with one Mo vacancy", "searched": {"PET-MAD": {"starts": 292, "forms": 312, "paths": 645}, "r²SCAN": {"forms": 30, "paths": 21, "further_tops_looked_at": 34}}, "forms": [{"form": "A", "Si": {"height_A": 0.18, "neighbours_A": {"Mo": [2.48, 2.52, 2.6, 2.61, 2.62, 2.62, 2.63, 2.8, 2.86, 2.99, 3.0]}, "next_atom_beyond_those_A": 4.14, "Voronoi_volume_A3": 14.0, "from_the_nearest_Mo_site_A": 0.2, "Bader_charge_e": -0.62}, "emptiest_Mo_site_before_it_was_emptied": {"height_A": 0.16, "neighbours_A": {"Mo": [2.47, 2.52, 2.69, 2.69, 2.69, 2.69, 2.78, 2.97, 2.98, 2.98, 2.98]}, "next_atom_beyond_those_A": 4.09, "Voronoi_volume_A3": 15.1}, "nearest_atom_to_that_site_now_A": 1.93, "Si_to_that_A": 4.47, "over_the_lowest_form_eV": {"r²SCAN": 0.0}}, {"form": "B", "Si": {"height_A": 0.22, "neighbours_A": {"Mo": [2.49, 2.49, 2.55, 2.61, 2.62, 2.65, 2.71, 2.84, 2.92, 2.97]}, "next_atom_beyond_those_A": 4.09, "Voronoi_volume_A3": 14.9, "from_the_nearest_Mo_site_A": 0.24, "Bader_charge_e": -0.66}, "emptiest_Mo_site_before_it_was_emptied": {"height_A": 1.46, "neighbours_A": {"Mo": [2.58, 2.58, 2.67, 2.67, 2.69, 2.69, 2.72, 2.91, 3.02, 3.16, 3.16, 3.27, 3.27]}, "next_atom_beyond_those_A": 3.91, "Voronoi_volume_A3": 15.4}, "nearest_atom_to_that_site_now_A": 2.36, "Si_to_that_A": 2.6, "over_the_lowest_form_eV": {"r²SCAN": 0.41}}, {"form": "C", "Si": {"height_A": 1.54, "neighbours_A": {"Mo": [2.49, 2.5, 2.58, 2.64, 2.67, 2.76, 2.86, 2.88, 2.91, 3.11]}, "next_atom_beyond_those_A": 3.39, "Voronoi_volume_A3": 15.5, "from_the_nearest_Mo_site_A": 0.1, "Bader_charge_e": -0.6}, "emptiest_Mo_site_before_it_was_emptied": {"height_A": 0.16, "neighbours_A": {"Mo": [2.47, 2.52, 2.69, 2.69, 2.69, 2.69, 2.78, 2.97, 2.98, 2.98, 2.98]}, "next_atom_beyond_those_A": 4.09, "Voronoi_volume_A3": 15.1}, "nearest_atom_to_that_site_now_A": 2.0, "Si_to_that_A": 2.69, "over_the_lowest_form_eV": {"r²SCAN": 0.65}}, {"form": "D", "Si": {"height_A": 1.54, "neighbours_A": {"Mo": [2.54, 2.54, 2.57, 2.58, 2.58, 2.7, 2.81, 3.03, 3.1, 3.1]}, "next_atom_beyond_those_A": 3.35, "Voronoi_volume_A3": 15.8, "from_the_nearest_Mo_site_A": 0.13, "Bader_charge_e": -0.59}, "emptiest_Mo_site_before_it_was_emptied": {"height_A": 1.11, "neighbours_A": {"Mo": [2.58, 2.58, 2.67, 2.67, 2.69, 2.69, 2.74, 3.01, 3.16, 3.16, 3.17, 3.25, 3.25]}, "next_atom_beyond_those_A": 3.84, "Voronoi_volume_A3": 15.8}, "nearest_atom_to_that_site_now_A": 2.34, "Si_to_that_A": 2.66, "over_the_lowest_form_eV": {"r²SCAN": 1.36}}, {"form": "E", "Si": {"height_A": 1.48, "neighbours_A": {"Mo": [2.61, 2.62, 2.62, 2.63, 2.63, 2.68, 2.69, 2.72, 2.72, 3.27, 3.31, 3.31]}, "next_atom_beyond_those_A": 4.08, "Voronoi_volume_A3": 15.2, "from_the_nearest_Mo_site_A": 1.33, "Bader_charge_e": -0.53}, "emptiest_Mo_site_before_it_was_emptied": {"height_A": 1.11, "neighbours_A": {"Mo": [2.58, 2.58, 2.67, 2.67, 2.69, 2.69, 2.74, 3.01, 3.16, 3.16, 3.17, 3.25, 3.25]}, "next_atom_beyond_those_A": 3.84, "Voronoi_volume_A3": 15.8}, "nearest_atom_to_that_site_now_A": 1.48, "Si_to_that_A": 2.91, "host_atoms_well_off_their_sites": 4, "over_the_lowest_form_eV": {"r²SCAN": 1.52}}, {"form": "F", "Si": {"height_A": 1.67, "neighbours_A": {"Mo": [2.68, 2.69, 2.7, 2.73, 2.74, 2.8, 2.87, 2.95, 2.96]}, "next_atom_beyond_those_A": 3.29, "Voronoi_volume_A3": 18.1, "from_the_nearest_Mo_site_A": 0.23, "Bader_charge_e": -0.59}, "emptiest_Mo_site_before_it_was_emptied": {"height_A": 1.46, "neighbours_A": {"Mo": [2.58, 2.58, 2.67, 2.67, 2.69, 2.69, 2.72, 2.91, 3.02, 3.16, 3.16, 3.27, 3.27]}, "next_atom_beyond_those_A": 3.91, "Voronoi_volume_A3": 15.4}, "nearest_atom_to_that_site_now_A": 2.39, "Si_to_that_A": 2.49, "over_the_lowest_form_eV": {"r²SCAN": 1.56}}], "lowest_form_over_the_lowest_state_of_Si_here_eV": {"r²SCAN": 1.25, "PBEsol": 1.24, "RPBE": 1.18}, "main_hops": [{"hop": 1, "between_forms": ["B", "C"], "atoms_that_move_A": [["Si", 2.61]], "Si_at_the_top": {"height_A": 0.87, "neighbours_A": {"Mo": [2.36, 2.44, 2.45, 2.63, 2.72, 2.95]}, "next_atom_beyond_those_A": 3.03, "Voronoi_volume_A3": 16.7, "Bader_charge_e": -0.44}, "top_over_its_two_ends_eV": {"r²SCAN": [0.98, 0.74]}, "top_over_the_lowest_form_eV": {"r²SCAN": 1.39}}, {"hop": 2, "between_forms": ["one that isn't listed", "B"], "atoms_that_move_A": [["Mo", 2.22]], "Mo_at_the_top": {"height_A": 2.16, "neighbours_A": {"Si": [2.47], "Mo": [2.61, 2.67, 2.72, 2.74, 2.77]}, "next_atom_beyond_those_A": 3.11, "Voronoi_volume_A3": 18.2, "Bader_charge_e": 0.12}, "top_over_the_lowest_form_eV": {"r²SCAN": 1.62}}, {"hop": 3, "between_forms": ["D", "C"], "atoms_that_move_A": [["Mo", 2.25]], "Mo_at_the_top": {"height_A": 0.2, "neighbours_A": {"Si": [2.39], "Mo": [2.5, 2.61, 2.65, 2.84, 2.88]}, "next_atom_beyond_those_A": 3.11, "Voronoi_volume_A3": 17.6, "Bader_charge_e": -0.0}, "top_over_its_two_ends_eV": {"r²SCAN": [0.27, 0.98]}, "top_over_the_lowest_form_eV": {"r²SCAN": 1.63}}, {"hop": 4, "between_forms": ["one that isn't listed", "one that isn't listed"], "atoms_that_move_A": [["Mo", 2.28]], "Mo_at_the_top": {"height_A": 0.14, "neighbours_A": {"Mo": [2.51, 2.51, 2.6, 2.8, 2.8, 2.91, 3.08, 3.08]}, "next_atom_beyond_those_A": 3.25, "Voronoi_volume_A3": 18.5, "Bader_charge_e": 0.07}, "top_over_the_lowest_form_eV": {"r²SCAN": 2.5}}, {"hop": 5, "between_forms": ["one that isn't listed", "one that isn't listed"], "atoms_that_move_A": [["Mo", 2.03]], "Mo_at_the_top": {"height_A": 1.02, "neighbours_A": {"Mo": [2.39, 2.46, 2.57, 2.64, 2.82], "Si": [2.68]}, "next_atom_beyond_those_A": 3.11, "Voronoi_volume_A3": 17.0, "Bader_charge_e": -0.05}, "top_over_the_lowest_form_eV": {"r²SCAN": 2.51}}, {"hop": 6, "between_forms": ["one that isn't listed", "one that isn't listed"], "atoms_that_move_A": [["Mo", 2.39]], "Mo_at_the_top": {"height_A": 0.86, "neighbours_A": {"Mo": [2.37, 2.48, 2.5]}, "next_atom_beyond_those_A": 2.76, "Voronoi_volume_A3": 17.3, "Bader_charge_e": -0.07}, "top_over_the_lowest_form_eV": {"r²SCAN": 2.52}}, {"hop": 7, "between_forms": ["E", "F"], "atoms_that_move_A": [["Mo", 1.72], ["Mo", 1.37], ["Si", 1.09]], "Si_at_the_top": {"height_A": 1.42, "neighbours_A": {"Mo": [2.66, 2.69, 2.69, 2.69, 2.69, 2.7, 2.71]}, "next_atom_beyond_those_A": 3.0, "Voronoi_volume_A3": 17.2, "Bader_charge_e": -0.54}, "top_over_its_two_ends_eV": {"r²SCAN": [1.07, 1.03]}, "top_over_the_lowest_form_eV": {"r²SCAN": 2.59}}], "lowest_route_along_[1-10]": {"hops_in_a_repeat": 6, "repeat_A": {"[1-10]": 4.46, "[33-2]": 0.0}, "highest_hop": 3, "migration_barrier_eV": {"r²SCAN": 1.63, "PBEsol": 1.61, "RPBE": 1.47}}, "lowest_route_along_[33-2]": {"hops_in_a_repeat": 28, "repeat_A": {"[1-10]": 2.23, "[33-2]": 7.39}, "highest_hop": 7, "migration_barrier_eV": {"r²SCAN": 2.59, "PBEsol": 2.39, "RPBE": 2.25}}}, {"defect": "Si as an interstitial, or on a site beside an interstitial Mo atom", "searched": {"PET-MAD": {"starts": 246, "forms": 114, "paths": 1245}, "r²SCAN": {"forms": 12, "paths": 6, "further_tops_looked_at": 74}}, "forms": [{"form": "A", "Si": {"height_A": 1.05, "neighbours_A": {"Mo": [2.4, 2.44, 2.55, 2.56, 2.56, 2.62, 2.63, 2.71]}, "next_atom_beyond_those_A": 3.08, "Voronoi_volume_A3": 14.0, "from_the_nearest_Mo_site_A": 1.31, "Bader_charge_e": -0.51}, "host_atoms_well_off_their_sites": 2, "over_the_lowest_form_eV": {"r²SCAN": 0.0}}, {"form": "B", "Si": {"height_A": 0.24, "neighbours_A": {"Mo": [2.37, 2.39, 2.45, 2.45, 2.47, 2.48, 2.51]}, "next_atom_beyond_those_A": 3.22, "Voronoi_volume_A3": 13.3, "from_the_nearest_Mo_site_A": 2.16, "Bader_charge_e": -0.6}, "over_the_lowest_form_eV": {"r²SCAN": 0.4}}, {"form": "C", "Si": {"height_A": 1.52, "neighbours_A": {"Mo": [2.31, 2.36, 2.54, 2.54, 2.62, 2.64]}, "next_atom_beyond_those_A": 2.97, "Voronoi_volume_A3": 14.4, "from_the_nearest_Mo_site_A": 1.11, "Bader_charge_e": -0.38}, "Mo_atom_farthest_off_a_site": {"height_A": 0.79, "neighbours_A": {"Si": [2.31], "Mo": [2.53, 2.65, 2.65, 2.75, 2.78, 2.98, 3.07, 3.08, 3.08, 3.08]}, "next_atom_beyond_those_A": 3.47, "Voronoi_volume_A3": 15.9, "from_the_nearest_Mo_site_A": 1.2}, "Si_to_that_A": 2.31, "host_atoms_well_off_their_sites": 1, "over_the_lowest_form_eV": {"r²SCAN": 0.7}}, {"form": "D", "Si": {"height_A": 0.73, "neighbours_A": {"Mo": [2.41, 2.47, 2.56, 2.69, 2.69, 2.85, 2.9, 2.9, 3.04, 3.04, 3.09]}, "next_atom_beyond_those_A": 3.91, "Voronoi_volume_A3": 15.2, "from_the_nearest_Mo_site_A": 1.46, "Bader_charge_e": -0.59}, "host_atoms_well_off_their_sites": 3, "over_the_lowest_form_eV": {"r²SCAN": 0.83}}, {"form": "E", "Si": {"height_A": 1.95, "neighbours_A": {"Mo": [2.51, 2.61, 2.61, 2.68, 2.69, 2.69, 2.88, 2.88, 2.98, 3.01, 3.01, 3.14]}, "next_atom_beyond_those_A": 3.53, "Voronoi_volume_A3": 15.1, "from_the_nearest_Mo_site_A": 0.29, "Bader_charge_e": -0.52}, "Mo_atom_farthest_off_a_site": {"height_A": 0.25, "neighbours_A": {"Mo": [2.48, 2.54, 2.71, 2.71, 2.85, 2.93, 2.96, 2.96, 3.14, 3.14], "Si": [2.51]}, "next_atom_beyond_those_A": 4.02, "Voronoi_volume_A3": 15.7, "from_the_nearest_Mo_site_A": 1.45}, "Si_to_that_A": 2.51, "host_atoms_well_off_their_sites": 3, "over_the_lowest_form_eV": {"r²SCAN": 1.81}}], "lowest_form_over_the_lowest_state_of_Si_here_eV": {"r²SCAN": 0.82, "PBEsol": 0.84, "RPBE": 0.75}, "main_hops": [{"hop": 1, "between_forms": ["C", "B"], "atoms_that_move_A": [["Si", 2.58]], "Si_at_the_top": {"height_A": 0.97, "neighbours_A": {"Mo": [2.28, 2.37, 2.44, 2.6, 2.61, 2.68]}, "next_atom_beyond_those_A": 2.94, "Voronoi_volume_A3": 14.9, "Bader_charge_e": -0.29}, "top_over_its_two_ends_eV": {"r²SCAN": [0.37, 0.67]}, "top_over_the_lowest_form_eV": {"r²SCAN": 1.07}}, {"hop": 2, "between_forms": ["one that isn't listed", "one that isn't listed"], "atoms_that_move_A": [["Mo", 1.44], ["Mo", 1.4], ["Mo", 1.29], ["Mo", 1.22], ["Mo", 1.22], ["Si", 1.19]], "Si_at_the_top": {"height_A": 1.54, "neighbours_A": {"Mo": [2.56, 2.63, 2.64, 2.64, 2.65, 2.66, 2.74, 2.81, 2.93, 3.05, 3.05]}, "next_atom_beyond_those_A": 3.43, "Voronoi_volume_A3": 15.2, "Bader_charge_e": -0.54}, "top_over_the_lowest_form_eV": {"r²SCAN": 2.47}}, {"hop": 3, "between_forms": ["D", "E"], "atoms_that_move_A": [["Si", 1.71], ["Mo", 1.71], ["Mo", 1.71], ["Mo", 1.67], ["Mo", 1.33], ["Mo", 1.31]], "Si_at_the_top": {"height_A": 1.71, "neighbours_A": {"Mo": [2.68, 2.72, 2.73, 2.73, 2.78, 2.78, 2.79, 2.85, 3.11, 3.11, 3.17, 3.23, 3.24, 3.25]}, "next_atom_beyond_those_A": 4.34, "Voronoi_volume_A3": 16.2, "Bader_charge_e": -0.61}, "top_over_its_two_ends_eV": {"r²SCAN": [1.7, 0.73]}, "top_over_the_lowest_form_eV": {"r²SCAN": 2.53}}, {"hop": 4, "between_forms": ["one that isn't listed", "E"], "atoms_that_move_A": [["Mo", 1.41], ["Mo", 1.22], ["Mo", 0.95], ["Mo", 0.82]], "Mo_at_the_top": {"height_A": 1.3, "neighbours_A": {"Mo": [2.44, 2.6, 2.62, 2.8, 2.81, 2.83, 2.84, 2.95, 2.96]}, "next_atom_beyond_those_A": 3.3, "Voronoi_volume_A3": 16.4, "Bader_charge_e": -0.05}, "top_over_the_lowest_form_eV": {"r²SCAN": 2.54}}], "lowest_route_along_[1-10]": {"hops_in_a_repeat": 3, "repeat_A": {"[1-10]": 4.46, "[33-2]": 0.0}, "highest_hop": 1, "migration_barrier_eV": {"r²SCAN": 1.07, "PBEsol": 1.02, "RPBE": 0.97}}, "lowest_route_along_[33-2]": {"hops_in_a_repeat": 9, "repeat_A": {"[1-10]": 2.23, "[33-2]": 7.39}, "highest_hop": 4, "migration_barrier_eV": {"r²SCAN": 2.54, "PBEsol": 2.4, "RPBE": 2.39}}}], "result": {"in the perfect crystal": {"carried_in_r²SCAN_by": "Si in place of Mo, with one Mo vacancy", "activation_energy_eV": {"r²SCAN": 4.24, "PBEsol": 4.07, "RPBE": 3.79}}, "along [1-10]": {"carried_in_r²SCAN_by": "Si as an interstitial, or on a site beside an interstitial Mo atom", "activation_energy_eV": {"r²SCAN": 1.9, "PBEsol": 1.85, "RPBE": 1.72}}, "along [33-2]": {"carried_in_r²SCAN_by": "Si as an interstitial, or on a site beside an interstitial Mo atom", "activation_energy_eV": {"r²SCAN": 3.36, "PBEsol": 3.23, "RPBE": 3.14}}, "segregation_energy_eV_negative_if_bound": {"r²SCAN": -1.39, "PBEsol": -1.24, "RPBE": -1.26}, "easiest_top_over_the_lowest_state_in_the_perfect_crystal_eV": {"r²SCAN": 0.51, "PBEsol": 0.61, "RPBE": 0.47}, "easiest_direction_less_the_perfect_crystal_eV": {"r²SCAN": -2.34, "PBEsol": -2.22, "RPBE": -2.06}, "agreement": "The methods agree on the sign. In r²SCAN, PBEsol and RPBE the activation energy is lower along the boundary. They span 0.28 eV, or 12% of the largest.", "with_the_segregation_energy_counted": {"about": "That difference plus the segregation energy is the change in the activation energy of the flux of Si, while it's dilute and in equilibrium with the perfect crystal. A strongly bound one soon fills its sites, and then gains less.", "easiest_direction_less_the_perfect_crystal_eV": {"r²SCAN": -3.73, "PBEsol": -3.46, "RPBE": -3.32}, "agreement": "The methods agree on the sign. In r²SCAN, PBEsol and RPBE that flux has a lower activation energy along the boundary. They span 0.41 eV, or 11% of the largest."}, "log10_rates": {"about": "The common logarithm of (kT/h) exp(−E/kT), per second, with that activation energy as E. The prefactor is assumed, and entropies and correlation are left out, so it may be off by a few powers of ten.", "at_100_C": {"easiest direction": {"r²SCAN": -12.8, "PBEsol": -12.1, "RPBE": -10.3, "spread": 2.5}, "perfect crystal": {"r²SCAN": -44.4, "PBEsol": -42.1, "RPBE": -38.3, "spread": 6.1}}, "at_400_C": {"easiest direction": {"r²SCAN": -1.1, "PBEsol": -0.7, "RPBE": 0.3, "spread": 1.4}, "perfect crystal": {"r²SCAN": -18.6, "PBEsol": -17.3, "RPBE": -15.2, "spread": 3.4}}}}, "structures": {"of": "Si as an interstitial, or on a site beside an interstitial Mo atom, at the boundary, relaxed in r²SCAN", "cell_A": [[6.6838, 7.3892, 0.0], [-6.6838, 7.3892, 0.0], [0.0, 0.0, 27.1508]], "boundary_at_z_A": 13.58, "symbols": "Mo Mo Mo Mo Mo Mo Mo Mo Mo Mo Mo Mo Mo Mo Mo Mo Mo Mo Mo Mo Mo Mo Mo Mo Mo Mo Mo Mo Mo Mo Mo Mo Mo Mo Mo Mo Mo Mo Mo Mo Mo Mo Mo Mo Mo Mo Mo Mo Mo Mo Mo Mo Mo Mo Mo Mo Mo Mo Mo Mo Mo Mo Mo Mo Mo Mo Mo Mo Mo Mo Mo Mo Mo Mo Mo Mo Mo Mo Mo Mo Mo Mo Mo Mo Mo Mo Mo Mo Mo Mo Mo Mo Mo Mo Mo Mo Mo Mo Mo Mo Mo Mo Mo Mo Mo Mo Mo Mo Mo Mo Mo Mo Mo Mo Mo Mo Mo Mo Mo Mo Mo Mo Mo Mo Mo Mo Mo Mo Mo Mo Mo Mo Mo Mo Mo Mo Mo Mo Mo Mo Mo Mo Mo Mo Mo Mo Mo Mo Mo Mo Mo Mo Mo Mo Mo Mo Mo Mo Mo Mo Mo Mo Mo Mo Mo Mo Mo Mo Si", "lowest_form_A": [[-1.11, 7.18, 0.16], [-1.11, 4.39, 0.2], [3.34, 1.75, 0.41], [1.11, 6.43, 1.46], [1.11, 3.72, 1.67], [1.11, 1.04, 25.18], [1.11, 3.63, 25.9], [1.11, 6.36, 26.04], [-3.34, 14.56, 0.16], [-3.34, 11.78, 0.2], [1.11, 9.14, 0.41], [-1.11, 13.82, 1.46], [-1.11, 11.11, 1.67], [-1.11, 8.43, 25.18], [-1.11, 11.02, 25.9], [-1.11, 13.75, 26.04], [1.11, 14.56, 0.16], [1.11, 11.78, 0.2], [5.57, 9.14, 0.41], [3.34, 13.82, 1.46], [3.34, 11.11, 1.67], [3.34, 8.43, 25.18], [3.34, 11.02, 25.9], [3.34, 13.75, 26.04], [1.11, 1.14, 2.27], [-1.11, 5.73, 2.74], [3.34, 3.09, 3.08], [3.34, 0.42, 3.65], [1.11, 5.07, 4.14], [1.11, 2.43, 4.56], [-1.11, 7.12, 5.07], [-1.11, 4.43, 5.54], [3.34, 1.77, 5.99], [1.12, 6.47, 6.47], [1.12, 3.78, 6.95], [1.12, 1.1, 7.4], [-1.11, 5.78, 7.92], [3.34, 3.12, 8.38], [3.36, 0.43, 8.81], [1.12, 5.11, 9.32], [1.12, 2.47, 9.76], [-1.12, 7.14, 10.2], [-0.99, 4.42, 11.0], [3.36, 1.77, 11.15], [1.12, 6.56, 11.43], [1.12, 4.78, 13.13], [3.32, 0.34, 13.68], [3.42, 3.02, 13.85], [-1.23, 5.64, 14.16], [1.12, 0.95, 14.94], [1.12, 3.62, 15.38], [1.12, 6.24, 15.88], [3.33, 1.62, 16.36], [-1.13, 4.29, 16.73], [-1.12, 6.95, 17.26], [1.12, 2.28, 17.73], [1.12, 4.96, 18.2], [3.34, 0.26, 18.67], [3.34, 2.95, 19.16], [-1.11, 5.62, 19.6], [1.12, 0.93, 20.08], [1.12, 3.62, 20.57], [1.12, 6.31, 21.05], [3.34, 1.62, 21.53], [-1.11, 4.29, 21.99], [-1.11, 6.97, 22.44], [1.11, 2.3, 22.95], [1.11, 4.93, 23.39], [3.34, 0.3, 23.84], [3.34, 2.97, 24.48], [-1.11, 5.62, 24.78], [-1.11, 8.53, 2.28], [-3.34, 13.12, 2.75], [1.11, 10.48, 3.08], [1.11, 7.81, 3.65], [-1.12, 12.46, 4.14], [-1.11, 9.82, 4.56], [-3.34, 14.51, 5.07], [-3.34, 11.82, 5.54], [1.12, 9.17, 5.98], [-1.12, 13.86, 6.47], [-1.12, 11.17, 6.96], [-1.11, 8.5, 7.42], [-3.35, 13.16, 7.92], [1.12, 10.54, 8.39], [1.12, 7.88, 8.79], [-1.13, 12.5, 9.34], [-1.13, 9.9, 9.81], [-3.33, 14.53, 10.2], [-3.46, 11.81, 11.0], [1.12, 9.26, 11.17], [-1.21, 13.73, 11.59], [-1.13, 11.17, 12.33], [-1.1, 8.47, 12.45], [1.12, 7.62, 13.71], [1.11, 10.33, 13.82], [-3.23, 13.03, 14.16], [-1.12, 8.32, 15.04], [-1.11, 11.0, 15.31], [-1.11, 13.65, 15.84], [1.12, 9.0, 16.37], [-3.32, 11.68, 16.73], [-3.34, 14.34, 17.26], [-1.11, 9.68, 17.75], [-1.11, 12.34, 18.18], [1.12, 7.64, 18.68], [1.12, 10.34, 19.16], [-3.34, 13.01, 19.6], [-1.12, 8.32, 20.09], [-1.11, 11.01, 20.57], [-1.11, 13.7, 21.05], [1.12, 9.01, 21.52], [-3.34, 11.68, 21.99], [-3.34, 14.36, 22.44], [-1.12, 9.69, 22.95], [-1.12, 12.32, 23.39], [1.11, 7.69, 23.84], [1.11, 10.36, 24.48], [-3.34, 13.01, 24.78], [3.34, 8.53, 2.28], [1.11, 13.12, 2.74], [5.57, 10.48, 3.08], [5.57, 7.81, 3.65], [3.34, 12.46, 4.14], [3.34, 9.82, 4.56], [1.11, 14.51, 5.06], [1.12, 11.82, 5.54], [5.57, 9.16, 5.99], [3.35, 13.86, 6.47], [3.35, 11.17, 6.97], [3.34, 8.5, 7.42], [1.12, 13.17, 7.91], [5.57, 10.5, 8.38], [5.55, 7.82, 8.81], [3.36, 12.5, 9.34], [3.36, 9.9, 9.81], [1.12, 14.54, 10.13], [1.12, 11.88, 10.91], [5.56, 9.16, 11.15], [3.44, 13.73, 11.59], [3.36, 11.17, 12.33], [3.33, 8.47, 12.45], [5.6, 7.73, 13.68], [5.5, 10.41, 13.86], [1.12, 12.89, 14.37], [3.35, 8.32, 15.04], [3.34, 11.0, 15.31], [3.34, 13.65, 15.84], [5.58, 9.01, 16.36], [1.12, 11.65, 16.73], [1.12, 14.34, 17.26], [3.34, 9.68, 17.75], [3.34, 12.34, 18.18], [5.57, 7.65, 18.67], [5.57, 10.34, 19.16], [1.12, 13.02, 19.6], [3.34, 8.32, 20.09], [3.34, 11.01, 20.57], [3.34, 13.7, 21.05], [5.57, 9.01, 21.52], [1.11, 11.68, 22.0], [1.11, 14.36, 22.44], [3.34, 9.69, 22.95], [3.34, 12.32, 23.39], [5.57, 7.69, 23.84], [5.57, 10.36, 24.48], [1.12, 13.01, 24.78], [1.12, 2.27, 12.54], [1.11, -0.28, 12.53]], "top_of_the_easiest_route_A": [[-1.11, 7.18, 0.16], [-1.11, 4.39, 0.2], [3.34, 1.75, 0.41], [1.11, 6.43, 1.46], [1.11, 3.72, 1.67], [1.11, 1.04, 25.18], [1.11, 3.63, 25.9], [1.11, 6.36, 26.04], [-3.34, 14.56, 0.16], [-3.34, 11.78, 0.2], [1.11, 9.14, 0.41], [-1.11, 13.82, 1.46], [-1.11, 11.11, 1.67], [-1.11, 8.43, 25.18], [-1.11, 11.02, 25.9], [-1.11, 13.75, 26.04], [1.11, 14.56, 0.16], [1.11, 11.78, 0.2], [5.57, 9.14, 0.41], [3.34, 13.82, 1.46], [3.34, 11.11, 1.67], [3.34, 8.43, 25.18], [3.34, 11.02, 25.9], [3.34, 13.75, 26.04], [1.13, 1.14, 2.28], [-1.1, 5.73, 2.74], [3.36, 3.08, 3.08], [3.37, 0.42, 3.65], [1.14, 5.06, 4.14], [1.15, 2.42, 4.56], [-1.08, 7.11, 5.05], [-1.07, 4.42, 5.53], [3.38, 1.76, 5.98], [1.16, 6.46, 6.46], [1.17, 3.76, 6.95], [1.17, 1.08, 7.42], [-1.05, 5.77, 7.9], [3.41, 3.09, 8.37], [3.42, 0.42, 8.82], [1.2, 5.09, 9.29], [1.2, 2.44, 9.78], [-1.01, 7.13, 10.2], [-1.01, 4.41, 10.75], [3.42, 1.77, 11.16], [1.36, 6.42, 11.51], [1.22, 3.71, 12.25], [1.19, 1.01, 12.47], [3.41, 0.18, 13.75], [3.35, 2.98, 13.76], [-0.56, 5.85, 12.9], [1.09, 0.98, 15.05], [1.07, 3.69, 15.23], [1.04, 6.26, 15.87], [3.28, 1.68, 16.35], [-1.2, 4.29, 16.78], [-1.18, 6.96, 17.3], [1.06, 2.34, 17.74], [1.06, 4.97, 18.17], [3.27, 0.31, 18.73], [3.29, 2.98, 19.15], [-1.17, 5.64, 19.63], [1.06, 0.95, 20.09], [1.07, 3.64, 20.57], [1.07, 6.32, 21.04], [3.3, 1.64, 21.54], [-1.15, 4.3, 21.99], [-1.14, 6.98, 22.45], [1.09, 2.31, 22.95], [1.09, 4.93, 23.4], [3.32, 0.31, 23.84], [3.33, 2.98, 24.48], [-1.12, 5.62, 24.78], [-1.1, 8.53, 2.27], [-3.33, 13.12, 2.74], [1.13, 10.47, 3.08], [1.14, 7.81, 3.64], [-1.09, 12.45, 4.14], [-1.08, 9.81, 4.56], [-3.3, 14.5, 5.06], [-3.3, 11.81, 5.53], [1.16, 9.15, 5.98], [-1.07, 13.84, 6.47], [-1.06, 11.15, 6.95], [-1.05, 8.48, 7.41], [-3.28, 13.16, 7.9], [1.18, 10.5, 8.37], [1.18, 7.83, 8.81], [-1.05, 12.49, 9.34], [-1.04, 9.87, 9.78], [-3.25, 14.52, 10.2], [-3.25, 11.81, 10.85], [1.2, 9.22, 11.16], [-1.05, 13.76, 11.58], [-1.07, 11.22, 12.3], [-1.05, 8.54, 12.45], [1.18, 7.72, 13.73], [1.11, 10.42, 13.79], [-3.38, 13.02, 13.98], [-1.14, 8.26, 15.07], [-1.16, 11.02, 15.24], [-1.17, 13.64, 15.87], [1.03, 9.01, 16.36], [-3.4, 11.68, 16.66], [-3.41, 14.35, 17.24], [-1.18, 9.7, 17.75], [-1.18, 12.36, 18.16], [1.05, 7.66, 18.69], [1.05, 10.35, 19.16], [-3.4, 13.02, 19.59], [-1.17, 8.33, 20.09], [-1.16, 11.02, 20.57], [-1.16, 13.71, 21.04], [1.08, 9.02, 21.53], [-3.38, 11.69, 21.99], [-3.37, 14.36, 22.44], [-1.14, 9.7, 22.95], [-1.14, 12.32, 23.4], [1.1, 7.69, 23.84], [1.1, 10.36, 24.48], [-3.35, 13.01, 24.77], [3.36, 8.53, 2.27], [1.13, 13.12, 2.74], [5.59, 10.47, 3.08], [5.59, 7.8, 3.65], [3.37, 12.45, 4.14], [3.37, 9.81, 4.56], [1.15, 14.5, 5.06], [1.15, 11.81, 5.54], [5.62, 9.15, 5.98], [3.39, 13.84, 6.47], [3.39, 11.16, 6.95], [3.4, 8.48, 7.42], [1.17, 13.16, 7.92], [5.63, 10.49, 8.36], [5.64, 7.82, 8.82], [3.41, 12.49, 9.33], [3.41, 9.87, 9.78], [1.18, 14.5, 10.23], [1.18, 11.85, 10.88], [5.65, 9.18, 11.18], [3.42, 13.78, 11.57], [3.4, 11.22, 12.33], [3.43, 8.48, 12.44], [5.6, 7.6, 13.73], [5.58, 10.39, 13.79], [1.11, 13.02, 14.04], [3.33, 8.32, 15.04], [3.18, 10.93, 15.38], [3.13, 13.72, 16.07], [5.51, 9.04, 16.35], [1.01, 11.68, 16.72], [1.01, 14.39, 17.3], [3.26, 9.68, 17.77], [3.25, 12.34, 18.25], [5.51, 7.67, 18.68], [5.52, 10.36, 19.15], [1.05, 13.02, 19.62], [3.29, 8.32, 20.08], [3.29, 11.02, 20.58], [3.29, 13.72, 21.06], [5.53, 9.02, 21.54], [1.08, 11.69, 21.99], [1.08, 14.37, 22.45], [3.32, 9.69, 22.95], [3.32, 12.32, 23.4], [5.55, 7.69, 23.84], [5.56, 10.36, 24.49], [1.1, 13.01, 24.78], [-2.05, 5.32, 14.55]]}, "run_times": ["search for forms and paths on the learned potential PET-MAD, 34 runs (127 to 169 atoms): 2 to 3,195 s each on 8 vCPUs (AMD EPYC, Intel Xeon).", "search for forms and paths on the learned potential PET-MAD, 2 runs (167 to 169 atoms): 2,667 to 9,419 s each on 16 vCPUs (AMD EPYC, Intel Xeon).", "force constants on the learned potential PET-MAD, from which DFT's optimiser starts, 22 runs (167 to 169 atoms): 46 to 220 s each on 8 vCPUs (AMD EPYC, Intel Xeon).", "r²SCAN relaxations of forms, paths and saddles in the DFT code, 39 runs (167 to 169 atoms): 12 to 326 s each on one H100.", "r²SCAN single point, with a search for lower electronic states, in the DFT code, 28 runs (127 to 169 atoms): 33 to 82 s each on one H100.", "PBEsol stresses of the perfect crystal, for its lattice, in the DFT code (1 atoms): 5 s on 16 vCPUs (AMD EPYC).", "PBEsol single point, with a search for lower electronic states, in the DFT code, 12 runs (127 to 169 atoms): 24 to 31 s each on one H100.", "RPBE stresses of the perfect crystal, for its lattice, in the DFT code (1 atoms): 4 s on 16 vCPUs (AMD EPYC).", "RPBE single point, with a search for lower electronic states, in the DFT code, 12 runs (127 to 169 atoms): 15 to 37 s each on one H100.", "r²SCAN single point, with a search for lower electronic states, in the DFT code (168 atoms): 50 s on one H200.", "PBEsol single point, with a search for lower electronic states, in the DFT code (168 atoms): 21 s on one H200.", "RPBE single point, with a search for lower electronic states, in the DFT code (168 atoms): 23 s on one H200.", "r²SCAN relaxations of forms, paths and saddles in the DFT code, 5 runs (127 to 128 atoms): 366 to 999 s each on 8 vCPUs (AMD EPYC, Intel Xeon).", "r²SCAN single point, with a search for lower electronic states, in the DFT code (128 atoms): 265 s on 16 vCPUs (AMD EPYC).", "PBEsol single point, with a search for lower electronic states, in the DFT code (128 atoms): 143 s on 16 vCPUs (AMD EPYC).", "RPBE single point, with a search for lower electronic states, in the DFT code (128 atoms): 108 s on 16 vCPUs (AMD EPYC)."]}